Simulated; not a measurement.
{"formula": "La2AgGa10", "space_group": "I4/mmm", "property": "plasma frequency and Fermi velocity", "method": {"name": "r²SCAN", "program": "The DFT code and BoltzTraP2 26.3.1", "known_error": "In our tests on 28 metals, its plasma frequencies missed the measured ones by 13% in the median and were mostly too high, most of all in the magnets Fe and FeSn, at 1.7 and 2.6 times the measured."}, "notes": ["BoltzTraP2 interpolated the bands from 9951 irreducible k-points. The sums over the Fermi surface are at 300 K, without spin–orbit coupling. The plasma frequency is Drude's, unscreened. All electrons are taken to have one mean free path λ, which isn't calculated. Correlations that make electrons heavier are left out."], "structure": {"cell": {"a": 4.511, "c": 25.608}, "sites": [["La", "4e", 0, 0, 0.1476], ["Ag", "2a", 0, 0, 0], ["Ga", "4d", 0, 0.5, 0.25], ["Ga", "4e", 0, 0, 0.3014], ["Ga", "4e", 0, 0, 0.397], ["Ga", "8g", 0, 0.5, 0.0526]], "relaxed_in": "r²SCAN", "starting_structure": "a guess, made by putting other elements into another crystal's structure, and relaxing or resizing it with learned potentials"}, "values": {"plasma_frequency_eV": 4.5, "rms_fermi_velocity_1e5_m_per_s": 7.65, "resistivity_times_mean_free_path_1e-16_ohm_m2": 20.4, "lowest_plasma_frequency_eV": 1.94, "highest_plasma_frequency_eV": 5.33, "resistivity_times_mean_free_path_along_best_axis_1e-16_ohm_m2": 14.7, "resistivity_times_mean_free_path_along_worst_axis_1e-16_ohm_m2": 86.9}, "ground_state": {"method": "r²SCAN", "program": "dft", "energy_above_hull_meV_per_atom": 0, "magnetic_order": "none"}, "notes_on_the_results": {"notes": ["The plasma frequency is 5.33 eV in the ab plane and 1.94 along c, with a root mean square of 4.50. On their own k-mesh, these sums have 0.27 states per eV and atom at the Fermi level.", "The resistivity times λ is 14.7 × 10⁻¹⁶ Ω m² in the ab plane and 86.9 along c, with a harmonic mean of 20.4."]}, "run_times": {"this_property": ["r²SCAN single point with band energies, 19 runs (13 atoms, 243 k-points): from 9 s (bands at 40 k-points) to 83 s (bands at 1,658 k-points) on 16 vCPUs (AMD EPYC), summing to 15 min.", "BoltzTraP2, band interpolation and Boltzmann transport, 5 runs (13 atoms, 6 bands): from 5 s (40 irreducible k-points) to 15 s (1,223 irreducible k-points) on 4 vCPUs (AMD EPYC), summing to 40 s.", "BoltzTraP2, band interpolation and Boltzmann transport, 2 runs (13 atoms, 6 bands): 62 s (3,553 irreducible k-points) and 8.8 min (9,951 irreducible k-points) on 32 vCPUs (AMD EPYC).", "Together these used 9.4 vCPU-hours."]}}